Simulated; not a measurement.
{"material": "P6₃mc CdSe(11-20) on I4/mmm Ba₄Sb₂O(101)", "family": "junctions of semiconductors and insulators", "design": {"substrate": "Ba4Sb2O", "film": "CdSe", "fit": 1}, "method": "One abrupt interface between two stoichiometric slabs in vacuum, at 0 K, with the film strained to the substrate. Indices are on the axes of each space group's standard setting. Each crystal was relaxed beforehand in r²SCAN+rVV10 in VASP. The learned potential PET-MAD ranked its faces and endings, and with D3 chose the arrangement, and but for magnetic metals and some other magnets set the film's thinning and inner displacements and each slab's far face, which DFT holds as they are. r²SCAN+rVV10 in our DFT code (PAW, 480 eV, dipole correction) relaxed up to 6 Å on each side of the interface, and the same atoms of each slab alone, for up to three pairs of endings. The values are those of the pair with the highest work of separation less the cost of its two cuts, which is the potential's less what the bare slabs gain in DFT. Band edges are those of the unstrained bulk crystals in HSE06, plus any spin–orbit shift from r²SCAN in VASP, lined up by the atoms' potentials in each slab's middle, and followed to the interface along any field there.", "check_against_measurements": {"summary": "The valence offsets were compared with published measurements on 103 pairs, whatever face was measured, and the conduction offsets on 40, many of them derived from measured gaps. They were 0.91 and 0.93 eV off (root mean square). Half of the valence offsets were within 0.38 eV, but 19 missed by over 1 eV, and the worst by 3.9 eV. Sorted afterwards, those with a face that is said to be made neutral by a partly filled plane, or with a warning of a field, did no better than predicting no change, and those with a gap of over 6 eV were about 1.2 eV off. The work and the dipole are unchecked. About a fifth of the library was added after this comparison: most of its magnets, ordered alloys and semimetals, every crystal of over 24 atoms, and those with Pr, Nd or a noble gas.", "properties": {"valence offset": {"bar": "missed, with a mean error in a change of 0.92 eV, against a bar of 0.35 and 1.76 for predicting no change", "least_change_taken_as_resolved": "0.95 eV"}, "conduction offset": {"bar": "missed, with a mean error in a change of 0.70 eV, against a bar of 0.35 and 1.42 for predicting no change", "least_change_taken_as_resolved": "0.95 eV"}}}, "known_limit": "Our DFT code often warns that a k-mesh, which is shifted off Γ, lacks the crystal's symmetry. For 107 bulk crystals with that warning, the HSE06 gaps were within 0.1 eV of VASP's. Its effect on the slabs is untested.", "warnings": ["Nothing tests how far the two crystals would react in time, or whether this interface could be grown. Other faces, endings or oxygen contents can give very different values."], "caution": "Some of these results are doubtful; see the notes after them.", "substrate": {"formula": "Ba4Sb2O", "space_group": "I4/mmm", "lattice_lengths_A": [5.251, 5.251, 18.231], "face": "(101)", "cells_in_the_ending": 1, "outer_planes_before_relaxing": "BaO, Ba at 0.9 Å, Sb at 1.8 Å, Ba at 2.5 Å", "on_the_relaxed_bare_face": "each element's outermost atom lies at a depth of 0.0 Å for Ba, 0.2 Å for O and 1.9 Å for Sb", "hse06_gap_eV": 0.96, "r2scan_rvv10_gap_without_spin_orbit_coupling_eV": 0.91, "spin_orbit_coupling_included": true, "bare_ionisation_energy_eV": 2.07, "bare_electron_affinity_eV": 1.12}, "film": {"formula": "CdSe", "space_group": "P6_3mc", "lattice_lengths_A": [4.328, 4.328, 7.049], "face": "(11-20)", "cells_in_the_ending": 1, "outer_planes_before_relaxing": "Cd₂Se₂, Cd₂Se₂ at 2.2 Å", "on_the_relaxed_bare_face": "each element's outermost atom lies at a depth of 0.0 Å for Se and 0.7 Å for Cd", "note": "The lattice lengths are the unstrained crystal's, and the bare levels the strained film's.", "hse06_gap_eV": 1.46, "r2scan_rvv10_gap_without_spin_orbit_coupling_eV": 1.08, "spin_orbit_coupling_included": true, "bare_ionisation_energy_eV": 6.06, "bare_electron_affinity_eV": 4.61}, "fit": "3 cells of CdSe(11-20) on 3 of Ba₄Sb₂O(101), with [1-10-1] along [1-1-1], in 149.4 Å² and 237 atoms; the film is strained by −1.3% and −4.5% in the plane and +3.4% along its normal", "values": {"valence_offset_eV": -1.55, "conduction_offset_eV": -1.05, "work_of_separation_J_per_m2": 0.92, "shortest_distance_across_A": 2.17, "interface_dipole_eV": 2.44, "alignment": "a broken gap (type III), with the lower conduction edge in CdSe and the higher valence edge in Ba₄Sb₂O"}, "standard_errors": {"valence_offset_eV": 0.2, "conduction_offset_eV": 0.2, "interface_dipole_eV": 0.2}, "definitions": {"valence_offset_eV": "The film's valence edge less the substrate's.", "conduction_offset_eV": "The film's conduction edge less the substrate's.", "work_of_separation_J_per_m2": "The energy to part the interface into two relaxed slabs, with the film still strained.", "shortest_distance_across_A": "The shortest distance between an atom of the substrate and one of the film.", "interface_dipole_eV": "How far joining raises the film's levels against the substrate's, from where a common vacuum level puts them.", "standard_errors": "Rough allowances for tied endings, a field in a slab, charge in r²SCAN's bands or a semimetal's gap on the k-mesh. They aren't statistical, and leave out the method's own error."}, "search": ["the learned potential PET-MAD, with D3's dispersion, relaxed 32 placings of 2 pairs of endings, and has a work of separation of 0.95 J/m² for this one", "Ba₄Sb₂O ends, before relaxing and in one cell of its face, in BaO, Ba at 0.9 Å, Sb at 1.8 Å, Ba at 2.5 Å", "CdSe ends, before relaxing and in one cell of its face, in Cd₂Se₂, Cd₂Se₂ at 2.2 Å"], "other_endings": ["in the same DFT with Ba₄Sb₂O ending in Ba, Sb at 1.0 Å, Ba at 1.7 Å, Sb at 2.4 Å, which ranks 0.12 J/m² behind: valence offset −1.60 eV, conduction offset −1.10 eV, dipole +1.78 eV and work of separation 0.80 J/m², with a bare ionisation energy of 2.68 eV for Ba₄Sb₂O and Cd–Sb nearest across (its joined cell's furthest atom, of Cd, moved 1.45 Å; less sure, for charge in r²SCAN's own bands and a rearranged joined cell)"], "bonding": "shortest distance across 2.17 Å (Cd–O, the film's atom first); contacts within 1.17 times their covalent radii and 0.7 Å of both atoms' shortest: Cd–O 1.3 per nm² at 2.17–2.29 Å, Cd–Sb 2.7 per nm² at 2.77–2.93 Å, Se–Ba 12.0 per nm² at 3.17–3.91 Å, Cd–Ba 4.0 per nm² at 3.48–3.91 Å", "structure": {"cell_A": [[2.626, 9.486, 0.0], [-15.754, 0.0, 0.0], [0.0, 0.0, 61.44]], "symbols": "Ba Sb Ba Sb Ba Ba O Ba Sb Ba Sb Ba Ba O Ba Sb Ba Sb Ba Ba O Ba Sb Ba Sb Ba Ba O Ba Sb Ba Sb Ba Ba O Ba Sb Ba Sb Ba Ba O Ba Sb Ba Sb Ba Ba O Ba Sb Ba Sb Ba Ba O Ba Sb Ba Sb Ba Ba O Ba Sb Ba Sb Ba Ba O Ba Sb Ba Sb Ba Ba O Ba Sb Ba Sb Ba Ba O Ba Sb Ba Sb Ba Ba O Ba Sb Ba Sb Ba Ba O Ba Sb Ba Sb Ba Ba O Cd Cd Se Se Cd Cd Se Se Cd Cd Se Se Cd Cd Se Se Cd Cd Se Se Cd Cd Se Se Cd Cd Se Se Cd Cd Se Se Cd Cd Se Se Cd Cd Se Se Cd Cd Se Se Cd Cd Se Se Cd Cd Se Se Cd Cd Se Se Cd Cd Se Se Cd Cd Se Se Cd Cd Se Se Cd Cd Se Se Cd Cd Se Se Cd Cd Se Se Cd Cd Se Se Cd Cd Se Se Cd Cd Se Se Cd Cd Se Se Cd Cd Se Se Cd Cd Se Se Cd Cd Se Se Cd Cd Se Se Cd Cd Se Se Cd Cd Se Se Cd Cd Se Se Cd Cd Se Se Cd Cd Se Se", "substrate_atoms": 105, "positions_from_the_learned_potential_A": [[-7.88, 0.87, 6.79], [-7.88, 3.95, 7.71], [-10.51, 6.23, 7.83], [-7.88, 8.86, 8.52], [-10.51, 2.65, 9.82], [-7.88, 5.84, 10.54], [-10.51, 6.11, 10.43], [-10.5, 8.69, 11.3], [-7.88, 2.68, 12.35], [-10.5, 5.09, 13.05], [-7.88, 7.5, 13.74], [-10.5, 1.37, 14.71], [-7.88, 4.36, 15.57], [-10.5, 4.36, 15.57], [-10.5, 7.35, 16.43], [-7.88, 1.22, 17.4], [-10.5, 3.63, 18.09], [-7.88, 6.04, 18.79], [-7.88, 9.41, 19.76], [-7.88, 2.91, 20.62], [-10.5, 2.91, 20.62], [-10.5, 5.89, 21.48], [-10.5, 9.26, 22.44], [-10.5, 2.18, 23.14], [-7.88, 4.59, 23.83], [-7.88, 7.95, 24.8], [-7.88, 1.45, 25.66], [-10.5, 1.45, 25.66], [-10.47, 4.43, 26.42], [-10.53, 7.76, 27.29], [-10.48, 0.37, 28.21], [-8.11, 3.05, 28.65], [-6.8, 6.15, 29.84], [-8.16, 0.32, 31.22], [-7.44, 8.39, 30.24], [-2.63, 0.87, 6.79], [-2.63, 3.95, 7.71], [-5.25, 6.23, 7.83], [-2.63, 8.86, 8.52], [-5.25, 2.65, 9.82], [-2.63, 5.84, 10.54], [-5.25, 6.11, 10.43], [-5.25, 8.69, 11.3], [-2.63, 2.68, 12.35], [-5.25, 5.09, 13.05], [-2.63, 7.5, 13.74], [-5.25, 1.37, 14.71], [-2.63, 4.36, 15.57], [-5.25, 4.36, 15.57], [-5.25, 7.35, 16.43], [-2.63, 1.22, 17.4], [-5.25, 3.63, 18.09], [-2.63, 6.04, 18.79], [-2.63, 9.41, 19.76], [-2.63, 2.91, 20.62], [-5.25, 2.91, 20.62], [-5.25, 5.89, 21.48], [-5.25, 9.26, 22.44], [-5.25, 2.18, 23.14], [-2.63, 4.59, 23.83], [-2.63, 7.95, 24.8], [-2.63, 1.45, 25.66], [-5.25, 1.45, 25.66], [-5.25, 4.53, 26.33], [-5.07, 7.82, 27.27], [-5.42, 0.95, 28.3], [-2.8, 3.53, 28.91], [-2.4, 6.96, 29.47], [-3.17, 0.94, 31.18], [-2.64, 9.26, 30.63], [-13.13, 0.87, 6.79], [-13.13, 3.95, 7.71], [-0.0, 6.23, 7.83], [-13.14, 8.86, 8.52], [-0.0, 2.65, 9.82], [-13.13, 5.84, 10.54], [-0.0, 6.11, 10.43], [-0.0, 8.69, 11.3], [-13.13, 2.68, 12.35], [0.0, 5.09, 13.05], [-13.13, 7.5, 13.74], [-0.0, 1.37, 14.71], [-13.13, 4.36, 15.57], [-0.0, 4.36, 15.57], [0.0, 7.35, 16.43], [-13.13, 1.22, 17.4], [-0.0, 3.63, 18.09], [-13.13, 6.04, 18.79], [-13.13, 9.41, 19.76], [-13.13, 2.91, 20.62], [0.0, 2.91, 20.62], [0.0, 5.89, 21.48], [-0.0, 9.26, 22.44], [-0.0, 2.18, 23.14], [-13.13, 4.59, 23.83], [-13.13, 7.95, 24.8], [-13.13, 1.45, 25.66], [0.0, 1.45, 25.66], [-0.05, 4.43, 26.46], [0.06, 7.93, 27.34], [0.15, 0.64, 28.68], [-13.02, 3.0, 28.93], [-13.36, 6.4, 29.48], [-9.94, 8.34, 30.94], [-12.44, 8.37, 30.43], [-3.89, 5.31, 53.94], [-7.67, 5.06, 53.94], [-5.67, 3.62, 54.65], [-10.09, 4.62, 54.63], [-5.07, 8.3, 52.32], [-5.78, 2.44, 52.31], [-7.36, 6.96, 52.18], [-8.23, 1.39, 52.18], [-3.37, 5.12, 49.94], [-7.56, 5.59, 49.94], [-5.64, 3.8, 50.02], [-9.97, 4.54, 50.02], [-5.07, 8.26, 47.76], [-5.81, 2.48, 47.75], [-7.39, 7.02, 47.75], [-8.18, 1.35, 47.75], [-3.32, 5.1, 45.52], [-7.56, 5.64, 45.51], [-5.64, 3.86, 45.52], [-9.93, 4.51, 45.52], [-5.07, 8.26, 43.28], [-5.81, 2.48, 43.28], [-7.39, 7.02, 43.28], [-8.18, 1.35, 43.28], [-3.32, 5.1, 41.04], [-7.56, 5.64, 41.04], [-5.64, 3.86, 41.04], [-9.93, 4.51, 41.04], [-5.07, 8.26, 38.8], [-5.81, 2.48, 38.8], [-7.39, 7.02, 38.8], [-8.18, 1.35, 38.8], [-3.3, 4.96, 36.53], [-7.71, 5.58, 36.68], [-5.7, 3.86, 36.56], [-10.06, 4.46, 36.47], [-5.24, 8.01, 34.68], [-5.78, 2.2, 34.56], [-7.65, 7.03, 34.47], [-8.16, 1.12, 34.37], [-3.48, 4.37, 31.65], [-7.64, 4.8, 33.11], [-5.91, 3.23, 32.07], [-9.93, 5.24, 31.92], [2.24, 8.47, 53.94], [-1.54, 8.22, 53.94], [0.46, 6.78, 54.65], [-3.97, 7.78, 54.63], [-1.56, 1.98, 52.32], [0.34, 5.6, 52.31], [-3.86, 0.64, 52.18], [-2.1, 4.55, 52.18], [-13.0, 8.28, 49.94], [-1.43, 8.75, 49.94], [0.48, 6.96, 50.02], [-3.85, 7.7, 50.02], [-1.57, 1.94, 47.76], [0.32, 5.64, 47.75], [-3.89, 0.69, 47.75], [-2.06, 4.51, 47.75], [-12.95, 8.26, 45.52], [-1.43, 8.8, 45.51], [0.49, 7.02, 45.52], [-3.81, 7.67, 45.52], [-1.57, 1.94, 43.28], [0.32, 5.64, 43.28], [-3.89, 0.69, 43.28], [-2.06, 4.51, 43.28], [-12.95, 8.26, 41.04], [-1.43, 8.8, 41.04], [0.49, 7.02, 41.04], [-3.81, 7.67, 41.04], [-1.57, 1.94, 38.8], [0.32, 5.64, 38.8], [-3.89, 0.69, 38.8], [-2.06, 4.51, 38.8], [-12.9, 8.26, 36.56], [-1.31, 8.69, 36.68], [0.58, 6.92, 36.48], [-3.69, 7.56, 36.67], [-1.37, 2.03, 34.42], [0.14, 5.67, 34.17], [-3.79, 0.5, 34.35], [-2.24, 4.46, 34.14], [-13.33, 8.56, 32.41], [-2.32, 8.23, 32.69], [0.13, 7.15, 31.95], [-4.46, 6.85, 32.27], [-10.01, 2.15, 53.94], [-13.79, 1.9, 53.94], [-11.79, 0.45, 54.65], [-0.46, 1.45, 54.63], [-11.19, 5.14, 52.32], [-9.28, 8.76, 52.31], [-13.49, 3.8, 52.18], [-11.73, 7.71, 52.18], [-9.5, 1.96, 49.94], [-13.69, 2.43, 49.94], [-11.77, 0.64, 50.02], [-0.34, 1.38, 50.02], [-11.2, 5.1, 47.76], [-9.31, 8.8, 47.75], [-13.52, 3.86, 47.75], [-11.68, 7.67, 47.75], [-9.45, 1.94, 45.52], [-13.69, 2.48, 45.51], [-11.76, 0.69, 45.52], [-0.31, 1.35, 45.52], [-11.2, 5.1, 43.28], [-9.31, 8.8, 43.28], [-13.52, 3.86, 43.28], [-11.68, 7.67, 43.28], [-9.45, 1.94, 41.04], [-13.69, 2.48, 41.04], [-11.76, 0.69, 41.04], [-0.31, 1.35, 41.04], [-11.2, 5.1, 38.8], [-9.31, 8.8, 38.8], [-13.52, 3.86, 38.8], [-11.68, 7.67, 38.8], [-9.4, 1.9, 36.54], [-13.66, 2.71, 36.43], [-11.81, 0.85, 36.69], [-0.22, 1.37, 36.62], [-11.28, 5.26, 34.24], [-9.24, 9.27, 34.36], [-13.58, 4.01, 34.11], [-11.61, 7.91, 34.27], [-10.45, 3.44, 30.1], [-13.49, 2.61, 31.75], [-11.24, 1.4, 32.41], [-0.24, 1.68, 32.09]], "relaxed_positions_A": [[-7.88, 0.87, 6.79], [-7.88, 3.95, 7.71], [-10.51, 6.23, 7.83], [-7.88, 8.86, 8.52], [-10.51, 2.65, 9.82], [-7.88, 5.84, 10.54], [-10.51, 6.11, 10.43], [-10.5, 8.69, 11.3], [-7.88, 2.68, 12.35], [-10.5, 5.09, 13.05], [-7.88, 7.5, 13.74], [-10.5, 1.37, 14.71], [-7.88, 4.36, 15.57], [-10.5, 4.36, 15.57], [-10.5, 7.35, 16.43], [-7.88, 1.22, 17.4], [-10.5, 3.63, 18.09], [-7.88, 6.04, 18.79], [-7.88, 9.41, 19.76], [-7.88, 2.91, 20.62], [-10.5, 2.91, 20.62], [-10.5, 5.89, 21.48], [-10.5, 9.26, 22.44], [-10.5, 2.18, 23.14], [-7.88, 4.59, 23.83], [-7.88, 7.95, 24.8], [-7.88, 1.45, 25.66], [-10.5, 1.45, 25.66], [-10.45, 4.41, 26.4], [-10.54, 7.73, 27.31], [-10.48, 0.35, 28.18], [-8.08, 3.05, 28.68], [-6.79, 6.15, 29.85], [-8.17, 0.32, 31.21], [-7.45, 8.41, 30.24], [-2.63, 0.87, 6.79], [-2.63, 3.95, 7.71], [-5.25, 6.23, 7.83], [-2.63, 8.86, 8.52], [-5.25, 2.65, 9.82], [-2.63, 5.84, 10.54], [-5.25, 6.11, 10.43], [-5.25, 8.69, 11.3], [-2.63, 2.68, 12.35], [-5.25, 5.09, 13.05], [-2.63, 7.5, 13.74], [-5.25, 1.37, 14.71], [-2.63, 4.36, 15.57], [-5.25, 4.36, 15.57], [-5.25, 7.35, 16.43], [-2.63, 1.22, 17.4], [-5.25, 3.63, 18.09], [-2.63, 6.04, 18.79], [-2.63, 9.41, 19.76], [-2.63, 2.91, 20.62], [-5.25, 2.91, 20.62], [-5.25, 5.89, 21.48], [-5.25, 9.26, 22.44], [-5.25, 2.18, 23.14], [-2.63, 4.59, 23.83], [-2.63, 7.95, 24.8], [-2.63, 1.45, 25.66], [-5.25, 1.45, 25.66], [-5.26, 4.51, 26.31], [-5.08, 7.8, 27.29], [-5.41, 0.93, 28.28], [-2.81, 3.54, 28.92], [-2.39, 6.95, 29.46], [-3.16, 0.96, 31.17], [-2.62, 9.26, 30.64], [-13.13, 0.87, 6.79], [-13.13, 3.95, 7.71], [-0.0, 6.23, 7.83], [-13.14, 8.86, 8.52], [-0.0, 2.65, 9.82], [-13.13, 5.84, 10.54], [-0.0, 6.11, 10.43], [-0.0, 8.69, 11.3], [-13.13, 2.68, 12.35], [0.0, 5.09, 13.05], [-13.13, 7.5, 13.74], [0.0, 1.37, 14.71], [-13.13, 4.36, 15.57], [0.0, 4.36, 15.57], [0.0, 7.35, 16.43], [-13.13, 1.22, 17.4], [0.0, 3.63, 18.09], [-13.13, 6.04, 18.79], [-13.13, 9.41, 19.76], [-13.13, 2.91, 20.62], [0.0, 2.91, 20.62], [0.0, 5.89, 21.48], [0.0, 9.26, 22.44], [0.0, 2.18, 23.14], [-13.13, 4.59, 23.83], [-13.13, 7.95, 24.8], [-13.13, 1.45, 25.66], [0.0, 1.45, 25.66], [-0.04, 4.41, 26.41], [0.07, 7.93, 27.38], [0.14, 0.64, 28.65], [-13.01, 2.96, 28.96], [-13.35, 6.38, 29.48], [-9.94, 8.36, 30.92], [-12.45, 8.39, 30.41], [-3.9, 5.31, 53.96], [-7.68, 5.05, 53.97], [-5.68, 3.61, 54.67], [-10.11, 4.61, 54.66], [-5.08, 8.3, 52.34], [-5.8, 2.43, 52.34], [-7.38, 6.96, 52.2], [-8.25, 1.39, 52.2], [-3.39, 5.12, 49.96], [-7.58, 5.58, 49.96], [-5.66, 3.8, 50.05], [-9.99, 4.53, 50.04], [-5.09, 8.26, 47.78], [-5.82, 2.47, 47.78], [-7.4, 7.01, 47.78], [-8.2, 1.34, 47.78], [-3.34, 5.1, 45.54], [-7.58, 5.63, 45.54], [-5.65, 3.85, 45.54], [-9.95, 4.51, 45.54], [-5.09, 8.26, 43.3], [-5.82, 2.47, 43.3], [-7.4, 7.01, 43.3], [-8.2, 1.34, 43.3], [-3.34, 5.1, 41.06], [-7.58, 5.63, 41.06], [-5.65, 3.85, 41.06], [-9.95, 4.51, 41.06], [-5.09, 8.26, 38.83], [-5.82, 2.47, 38.82], [-7.4, 7.01, 38.82], [-8.2, 1.34, 38.83], [-3.31, 4.97, 36.53], [-7.71, 5.59, 36.67], [-5.7, 3.86, 36.6], [-10.07, 4.47, 36.5], [-5.23, 8.01, 34.66], [-5.77, 2.22, 34.55], [-7.64, 7.02, 34.47], [-8.14, 1.13, 34.41], [-3.51, 4.39, 31.63], [-7.67, 4.77, 33.09], [-5.91, 3.21, 32.07], [-9.96, 5.23, 31.94], [2.22, 8.47, 53.96], [-1.56, 8.21, 53.97], [0.44, 6.77, 54.67], [-3.98, 7.77, 54.66], [-1.58, 1.97, 52.34], [0.33, 5.6, 52.34], [-3.88, 0.64, 52.2], [-2.12, 4.55, 52.2], [-13.01, 8.28, 49.96], [-1.45, 8.75, 49.96], [0.47, 6.96, 50.05], [-3.86, 7.7, 50.04], [-1.59, 1.93, 47.78], [0.3, 5.63, 47.78], [-3.9, 0.69, 47.78], [-2.07, 4.51, 47.78], [-12.97, 8.26, 45.54], [-1.45, 8.8, 45.54], [0.47, 7.01, 45.54], [-3.82, 7.67, 45.54], [-1.59, 1.93, 43.3], [0.3, 5.63, 43.3], [-3.9, 0.69, 43.3], [-2.07, 4.51, 43.3], [-12.97, 8.26, 41.06], [-1.45, 8.8, 41.06], [0.47, 7.01, 41.06], [-3.82, 7.67, 41.06], [-1.59, 1.93, 38.83], [0.3, 5.63, 38.82], [-3.9, 0.69, 38.82], [-2.07, 4.51, 38.83], [-12.92, 8.26, 36.55], [-1.32, 8.69, 36.67], [0.56, 6.9, 36.51], [-3.71, 7.56, 36.71], [-1.4, 2.01, 34.44], [0.12, 5.65, 34.17], [-3.79, 0.5, 34.37], [-2.26, 4.46, 34.17], [-13.33, 8.56, 32.38], [-2.3, 8.23, 32.67], [0.15, 7.13, 31.97], [-4.46, 6.87, 32.29], [-10.03, 2.14, 53.96], [-13.81, 1.89, 53.97], [-11.81, 0.45, 54.67], [-0.48, 1.45, 54.66], [-11.21, 5.13, 52.34], [-9.3, 8.76, 52.34], [-13.5, 3.8, 52.2], [-11.75, 7.71, 52.2], [-9.51, 1.96, 49.96], [-13.7, 2.42, 49.96], [-11.78, 0.63, 50.05], [-0.36, 1.37, 50.04], [-11.21, 5.1, 47.78], [-9.33, 8.8, 47.78], [-13.53, 3.85, 47.78], [-11.7, 7.67, 47.78], [-9.46, 1.93, 45.54], [-13.7, 2.47, 45.54], [-11.78, 0.69, 45.54], [-0.32, 1.34, 45.54], [-11.21, 5.1, 43.3], [-9.33, 8.8, 43.3], [-13.53, 3.85, 43.3], [-11.7, 7.67, 43.3], [-9.46, 1.93, 41.06], [-13.7, 2.47, 41.06], [-11.78, 0.69, 41.06], [-0.32, 1.34, 41.06], [-11.21, 5.1, 38.83], [-9.33, 8.8, 38.82], [-13.53, 3.85, 38.82], [-11.7, 7.67, 38.83], [-9.42, 1.9, 36.54], [-13.67, 2.69, 36.43], [-11.82, 0.83, 36.72], [-0.23, 1.37, 36.65], [-11.29, 5.24, 34.24], [-9.26, 9.22, 34.37], [-13.59, 4.0, 34.14], [-11.63, 7.9, 34.29], [-10.45, 3.45, 30.06], [-13.48, 2.6, 31.76], [-11.25, 1.4, 32.48], [-0.23, 1.7, 32.12]], "largest_force_eV_per_A": 0.06}, "notes_on_the_results": {"warnings": ["The slab of Ba₄Sb₂O carries a field, by which its levels are put 0.13 eV higher at the interface than in its middle. The values are less sure for that.", "In r²SCAN's narrower gaps the two crystals' bands overlap, so charge that passes between them may make the offsets too small.", "The joined cell has rearranged, moving an atom of O in Ba₄Sb₂O by 1.3 Å and an atom of Cd in CdSe by 2.7 Å, and another search could end elsewhere.", "The crystals have begun to react or mix, and the values include that. These atoms have lost at least half of their shortest bonds to their own crystal, and are bonded to the other: 1 Ba of Ba₄Sb₂O (from O to Se)."]}, "run_times": ["structure search with the learned potential PET-MAD and D3 (237 atoms): 377 s on 16 vCPUs (Intel Xeon).", "r²SCAN+rVV10 potentials and edges of a bulk crystal in our DFT code, 2 runs (4 to 7 atoms): 6 to 7 s each on 16 vCPUs (AMD EPYC).", "HSE06 band edges of a bulk crystal in our DFT code, 2 runs (4 to 7 atoms): 7 to 26 s each on 16 vCPUs (AMD EPYC, Intel Xeon).", "r²SCAN+rVV10 relaxation of a slab in our DFT code, 4 runs (105 to 237 atoms): 143 to 1,292 s each on 16 vCPUs (AMD EPYC, Intel Xeon).", "r²SCAN+rVV10 single point of a slab in our DFT code, 4 runs (105 to 237 atoms): 69 to 538 s each on 16 vCPUs (AMD EPYC, Intel Xeon).", "r²SCAN+rVV10 relaxation of a slab in our DFT code (237 atoms): 1,866 s on 60 vCPUs (AMD EPYC).", "r²SCAN+rVV10 single point of a slab in our DFT code (237 atoms): 513 s on 60 vCPUs (Intel Xeon).", "r²SCAN+rVV10 relaxation of a slab in our DFT code, with no result as it stopped with an error, 2 runs: 1,535 to 1,549 s each on 16 vCPUs (AMD EPYC).", "r²SCAN+rVV10 single point of a slab in our DFT code, with no result as it stopped with an error, 2 runs: 724 to 740 s each on 16 vCPUs (Intel Xeon)."]}